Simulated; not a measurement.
{"what": "One Ar atom of 50 eV hits α-cristobalite SiO₂(101) with 4.9 single silanols per nm², along the normal, as an ion from a plasma would", "aimed_at": "point 1 of an evenly scattered sequence", "series": "Other records change one of the energy, the projectile, the angle, the aim and the surface.", "method": "Born–Oppenheimer dynamics on r²SCAN forces from plane-wave PAW DFT in VASP, at a cutoff of 400 eV, with the PAW files O_GW_new, Si_GW, H_GW and Ar_GW, the Γ point, Gaussian smearing of 0.08 eV and no dipole correction. Our script moved the atoms by velocity Verlet, with a varying time step. The slab was relaxed in r²SCAN, to forces of 0.03 eV/Å, and starts at rest, with no thermal or zero-point motion. The Ar arrives as a neutral atom with 50 eV far from the surface, and stands for an ion that has been neutralised on its way in. The atoms at the slab's back are on weak springs, with friction and a mass of at least 16 daltons, so that they take up the shock as a deep solid would. Atoms over 5.1 Å to the side of the first contact have a weaker friction, which takes up what would have spread sideways, unless the projectile has touched them or they're off their sites. Spin-polarised states are tried as atoms come loose. They're also tried every 70 steps while a bond is broken. From 134 fs on, up to 32 more trials come every four steps while a recoil of B, C, N, O, S, Se, Mo or W that has been torn from its bonds has no moment, or has come back with a high spin (when a lower one is tried), and up to 20 of them every ten steps while a bond is broken and there's no spin. A torn recoil counts as loose. If a trial's state is lower, and the atom or group that gains the moment is loose, that gets the difference back as motion, having been pulled back by too high a state. Otherwise the difference is lost. Whatever comes clear of the slab is taken out of the cell, and its energy is corrected for the rest of its way by calculating it and the slab apart. The run ends 60 fs after the last atom had 1 eV or was on its way out, or at a limit of time or steps. It goes on for up to 510 fs after the hardest collision while a halogen, or a projectile heavier than He, is driven in and most of the energy is potential, since it may then rebound. If a bond has changed, an atom other than H is over 2 Å from its place, or the slab has gained or lost an atom, it's then relaxed with its back held, which is a sudden quench.", "surface": "The slab was cut from the bulk crystal, with two sheets of tetrahedra. Its lowest layers are held at the bulk's places, and their cut bonds are capped with H. Its top was annealed with the learned potential PET-MAD-S 1.6, and r²SCAN+rVV10 then chose among several forms. The cell is Si₃₂O₆₄H₁₆, over 163 Å², and 8.3 Å thick. Here only 40 atoms count as its back, and the rest are free.", "known_errors": "This is one trajectory, and no yield or mean. The first collision changes smoothly with the aim and the energy, but what leaves and what damage stays can change wholly with a shift of a few tenths of an Å, as a real surface's vibrations would bring. The surface is undamaged, where one under a plasma is soon disordered. The electrons stay in their ground state, so an ion's neutralisation energy and any heating of the electrons are left out. Along the part of its path that lies no more than 1 Å outside the slab, Lindhard and Scharff's formula puts the projectile's loss to them at 2.9 eV (6% of its energy), which is only a rough guide for so slow an atom, and ignores the slab's gap, which should lessen it. The usual cells' sizes and frictions were tested with the learned potential NEP89 and a ZBL repulsion, on 780 impacts of Ar at 25 to 75 eV on 13 surfaces, against cells of about 800 to 1,500 atoms, which for the amorphous ones were wider but no deeper. The projectile's fate was the same in 97%, and the energy that it kept differed by a mean 0.4% of the impact's. Where either cell lost an atom off its top, both lost as many in about 70%. The counts of broken bonds differed by 28% of their mean. This sort of impact hasn't been checked against measurements.", "doubts": ["Some of these results are doubtful; see the notes after them."], "depths": "Depths count down from the host's top, which is the highest atom of its own elements in the slab at rest, outside any loose molecule, and are negative above that. Bonds are judged by distance.", "first_atoms_near_the_line_of_flight_in_r²SCAN": [{"atom": "H", "depth_Å": -0.08, "off_the_line_by_Å": 0.6, "bonded_to": "1 O", "its_shortest_bond_Å": 0.98, "Bader_charge_e": 0.71}, {"atom": "O", "depth_Å": 0.29, "off_the_line_by_Å": 1.31, "bonded_to": "1 Si and 1 H", "its_shortest_bond_Å": 0.98, "Bader_charge_e": -1.51}, {"atom": "Si", "depth_Å": 1.76, "off_the_line_by_Å": 1.36, "bonded_to": "4 O", "its_shortest_bond_Å": 1.61, "Bader_charge_e": 3.22}, {"atom": "O", "depth_Å": 1.84, "off_the_line_by_Å": 1.55, "bonded_to": "2 Si", "its_shortest_bond_Å": 1.62, "Bader_charge_e": -1.62}], "outcome_in_r²SCAN": "The Ar is still trapped at the end, and once relaxed lies 3.4 Å beneath the host's top, 2.60 Å from the nearest O. Nothing leaves within 273 fs. Once relaxed, atoms of the slab that have moved by over 1 Å: 10 O and 5 H (the deepest began 2.6 Å beneath the host's top), of which 1 took a like atom's place (1 with no change of bonds, as when a group turns). The furthest move is 5.00 Å. Bonds between its remaining atoms that are broken: 1 Si–O. New ones: 1 Si–O (1.71 Å).", "the_trajectory_in_r²SCAN": {"fs": 273, "steps": 400, "the_projectile's_greatest_depth_Å": 4.97, "its_closest_approaches_Å": {"H": 1.37, "O": 1.75, "Si": 1.7}, "falls_to_a_lower_electronic_state": ["0.07 eV at 48 fs"], "greatest_kinetic_energy_of_one_of_the_slab's_atoms_eV": {"Si": {"in_the_trajectory": 1.83, "from_a_head-on_collision_of_two_free_atoms": 48.48}, "O": {"in_the_trajectory": 8.35, "from_a_head-on_collision_of_two_free_atoms": 40.84}, "H": {"in_the_trajectory": 4.39, "from_a_head-on_collision_of_two_free_atoms": 4.8}}, "where_the_energy_is_at_the_end_eV": {"the_motion_of_all_that_left": 0.0, "the_motion_of_all_that_stayed": 10.03, "potential_energy": 16.61, "taken_up_by_friction": 24.44, "lost_in_changes_of_electronic_state": 0.07, "lost_by_the_total's_error": -1.15}, "some_steps": {"columns": ["fs", "the projectile's depth, Å", "its kinetic energy, eV", "its nearest atom, Å", "the slab's kinetic energy, eV", "the potential energy, eV"], "rows": [[0.8, -2.99, 50.02, "H 2.98", 0.0, -0.02], [5.0, -2.34, 49.94, "H 2.34", 0.0, 0.05], [9.2, -1.69, 48.99, "H 1.74", 0.02, 0.96], [13.4, -1.06, 44.05, "H 1.37", 0.94, 4.99], [18.4, -0.38, 35.45, "O 1.76", 5.6, 8.95], [23.6, 0.27, 31.75, "O 2.08", 11.5, 6.74], [28.9, 0.87, 27.85, "O 1.85", 13.44, 8.72], [34.8, 1.48, 24.53, "O 1.93", 14.1, 11.39], [53.6, 3.22, 19.29, "O 2.21", 13.27, 17.4], [74.9, 4.85, 5.38, "Si 1.70", 16.81, 27.09], [167.1, 4.31, 1.31, "O 2.76", 13.03, 19.67], [272.0, 3.75, 0.09, "O 2.74", 9.94, 16.67]]}}, "the_hardest_collision": {"about": "The step with the greatest force on the projectile, before anything had left. Its potential energy counts from the slab at rest and the projectile far away, and is a single point in each method on r²SCAN's structures.", "fs": 74.9, "depth_Å": 4.85, "nearest_atom": "Si", "distance_Å": 1.7, "r²SCAN_force_eV_per_Å": 25.8, "the_projectile's_kinetic_energy_eV": 5.38, "potential_energy_eV": {"r²SCAN": 27.18, "r²SCAN+rVV10": 26.82, "PBEsol": 25.23, "RPBE": 27.29}, "the_methods'_spread": "2.06 eV, which is 4% of the impact's energy"}, "afterwards": {"about": "The slab was relaxed in r²SCAN to forces of 0.06 eV/Å, which can leave a few tenths of an eV of strain. The lasting energy is that of this slab over the untouched slab's and the free projectile's. The other methods' are single points on r²SCAN's structures.", "lasting_energy_eV (negative is downhill)": {"r²SCAN": 6.67, "r²SCAN+rVV10": 6.52, "PBEsol": 6.25, "RPBE": 7.42}, "methods_on_its_sign": "they agree", "starting_places_with_no_like_atom_within_1_Å": "10 O and 4 H", "the_projectile's_place": "1.35 -0.44 -3.40", "the_furthest_moves_of_over_1_Å": ["H from -0.26 0.54 0.08 to -4.24 3.53 0.60", "O from -1.17 0.60 -0.29 to -3.97 3.11 -0.24", "H from -3.99 3.71 0.08 to -6.68 4.62 0.02", "H from 2.48 -0.13 0.12 to 2.69 1.69 1.02", "H from 3.46 -2.63 0.08 to 1.95 -3.33 0.70", "O from 6.40 -2.76 -2.59 to 7.94 -2.62 -1.95", "O from -2.72 -5.94 -2.59 to -1.22 -5.77 -2.01", "O from -1.05 3.58 -2.59 to 0.38 3.82 -2.00", "O from 2.68 0.41 -2.59 to 4.08 0.58 -2.00", "O from 4.85 -0.80 -1.77 to 5.62 -1.63 -2.39"]}, "starting_structure": {"about": "36 atoms at and beneath the first contact, relaxed in r²SCAN. All places are in Cartesian Å, with x and y from the aim, and z from the host's top. The line of flight crosses x = y = 0 at z = 2.17.", "cell": [[12.857, 0.0, 0.0], [-2.052, 12.692, 0.0], [0.0, 0.0, 22.3]], "r²SCAN_gap_on_these_k-points_eV": 6.69, "atoms": ["H 2.48 -0.13 0.12", "H -1.25 3.05 0.12", "H -0.26 0.54 0.08", "H 3.46 -2.63 0.08", "H -3.99 3.71 0.08", "O 2.14 0.78 0.00", "O -1.58 3.95 0.00", "O -1.17 0.60 -0.29", "O 2.56 -2.57 -0.28", "O -5.42 -0.64 -1.32", "O -1.70 -3.81 -1.32", "O 3.71 2.53 -1.32", "Si 2.45 1.51 -1.42", "Si -1.27 4.69 -1.42", "Si 2.37 -3.25 -1.76", "Si -1.36 -0.08 -1.76", "O 1.12 2.37 -1.77", "O 4.85 -0.80 -1.77", "O -0.52 -1.46 -1.84", "O -4.25 1.71 -1.84", "O 0.82 -3.63 -2.03", "O -2.90 -0.46 -2.03", "Si -0.65 -3.02 -2.26", "Si -4.38 0.16 -2.26", "O 2.68 0.41 -2.59", "O -1.05 3.58 -2.59", "Si -0.03 2.36 -2.91", "O 2.89 -2.22 -2.91", "Si 3.69 -0.81 -2.90", "O -0.84 0.95 -2.91", "O -1.13 -3.21 -3.80", "O 0.65 2.59 -4.35", "O 0.39 -1.72 -5.30", "Si -0.92 -2.67 -5.32", "Si 0.61 1.97 -5.84", "O 1.49 0.62 -5.89"]}, "notes_on_the_results": {"doubts": ["The total energy rose by up to 1.19 eV (2% of the impact's energy).", "The run reached its limit of steps at 273 fs, while an atom was still fast or loose or might rebound, so more might yet have happened."]}, "run_times": ["r²SCAN relaxation in VASP (112 atoms): 920 s on 32 vCPUs (AMD EPYC).", "single points of a free atom or molecule in VASP, in several spin states (r²SCAN) (1 atoms): 32 s on 16 vCPUs (AMD EPYC).", "a leg of a r²SCAN trajectory in VASP, 3 runs (113 atoms): 4,750 to 7,483 s each on 32 vCPUs (AMD EPYC).", "single points in VASP (r²SCAN, r²SCAN+rVV10, PBEsol, RPBE), 3 runs (112 to 113 atoms): 175 to 322 s each on 32 vCPUs (AMD EPYC).", "single points of a free atom or molecule in VASP, in several spin states (r²SCAN, r²SCAN+rVV10, PBEsol, RPBE) (1 atoms): 54 s on 16 vCPUs (AMD EPYC).", "r²SCAN relaxation in VASP, after an impact, 2 runs (113 atoms): 1,230 to 3,346 s each on 32 vCPUs (Intel Xeon).", "r²SCAN single point in VASP, with Bader's charges by critic2 (112 atoms): 141 s on 32 vCPUs (AMD EPYC)."]}